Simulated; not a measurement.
{"material": "amorphous Si₆₃Al₂₈La₉ oxide", "family": "silicate, aluminate and oxynitride glasses", "design": {"Al": 28, "Mg": 0, "Sr": 0, "La": 9, "Y": 0, "Sc": 0, "Ta": 0, "Ti": 0, "nitrogen": 0}, "nominal_atomic_percent": {"Si": 22.38, "Al": 9.95, "La": 3.2, "O": 64.48}, "method": "One small cell of this glass, which a learned potential quenched from the melt. r²SCAN in the DFT code relaxed the atoms without spin, in a cell whose volume the potential had set, and HSE06 was run on the result. A gap lies between a cell's highest filled and lowest empty levels at Γ, so tail and defect states count. The formation energy is from the elements' crystals and O₂ and N₂ molecules, with no correction. The quench is many orders of magnitude faster than any real melt's, and the glass has no hydrogen or pores, so a deposited film may be denser or lighter. This composition may crystallise or unmix when it is really melted.", "check_against_measurements": "None of these values has been checked against measurements.", "atoms_in_the_cell": {"Al": 8, "La": 2, "O": 51, "Si": 18}, "shows_crystalline_order": false, "formation_energy_ev_per_atom": -3.007, "r2scan_gap_ev": 4.102, "hse06_gap_ev": 5.816, "relaxation": {"converged": true, "steps": 8, "energy_change_ev": -0.099, "largest_force_left_ev_per_angstrom": 0.02}, "structure_from_the_learned_potential": {"cubic_cell_side_angstrom": 10.441, "positions_angstrom": {"Al": [[1.91, 4.35, 0.663], [7.812, 6.289, 6.555], [6.596, 5.942, 3.291], [5.323, 8.143, 1.128], [4.071, 8.153, 3.789], [5.114, 4.998, 0.204], [8.463, 1.146, 9.564], [9.033, 0.363, 4.852]], "La": [[10.274, 6.73, 9.818], [4.501, 1.618, 7.796]], "O": [[3.115, 3.243, 8.25], [10.05, 0.552, 9.172], [8.38, 2.82, 9.247], [4.303, 8.298, 8.163], [6.252, 4.896, 1.55], [1.092, 5.74, 1.545], [1.266, 2.958, 5.217], [5.829, 9.76, 6.755], [0.297, 0.563, 4.92], [5.432, 7.352, 2.789], [2.338, 7.901, 9.927], [9.433, 6.962, 7.051], [10.426, 7.264, 3.497], [1.566, 2.657, 0.794], [4.327, 7.929, 5.485], [3.008, 0.959, 5.382], [7.917, 4.917, 7.623], [2.518, 1.375, 2.887], [6.383, 7.148, 6.975], [9.258, 8.894, 5.245], [1.706, 4.988, 6.772], [8.334, 5.112, 10.306], [8.058, 0.732, 6.218], [3.585, 4.528, 0.677], [7.881, 6.768, 4.703], [8.262, 5.744, 2.499], [4.127, 9.321, 0.566], [5.474, 2.796, 6.266], [4.821, 2.154, 3.844], [8.325, 0.485, 0.924], [10.377, 1.388, 2.213], [9.479, 8.478, 0.429], [1.422, 5.28, 4.134], [3.429, 5.886, 8.462], [3.603, 4.191, 5.06], [6.851, 8.761, 0.75], [6.969, 0.657, 8.687], [8.214, 1.096, 3.525], [8.285, 9.103, 7.713], [1.655, 10.279, 1.028], [2.33, 10.332, 9.052], [4.864, 6.834, 10.377], [1.292, 1.246, 7.234], [6.03, 4.153, 9.398], [1.294, 4.848, 9.445], [8.429, 8.83, 2.855], [8.337, 3.092, 1.671], [6.035, 4.626, 4.292], [4.25, 9.896, 3.538], [2.61, 7.438, 3.115], [0.478, 9.135, 7.522]], "Si": [[8.989, 7.768, 3.961], [2.386, 4.655, 8.217], [8.295, 9.175, 1.239], [1.337, 6.457, 3.031], [5.063, 3.461, 4.851], [7.615, 4.194, 9.011], [0.861, 0.129, 8.298], [2.034, 4.377, 5.294], [7.276, 10.311, 7.302], [1.456, 1.348, 1.691], [5.206, 8.195, 6.78], [9.548, 8.544, 6.874], [3.726, 7.247, 9.227], [3.731, 0.929, 3.861], [1.426, 1.42, 5.626], [8.8, 1.599, 2.144], [2.638, 9.499, 0.017], [7.88, 4.638, 1.403]]}}, "structure_relaxed_by_dft": {"cubic_cell_side_angstrom": 10.441, "positions_angstrom": {"Al": [[1.904, 4.319, 0.643], [7.825, 6.283, 6.551], [6.571, 5.949, 3.263], [5.33, 8.15, 1.102], [4.053, 8.173, 3.783], [5.09, 4.973, 0.186], [8.474, 1.134, 9.558], [9.045, 0.396, 4.87]], "La": [[10.255, 6.687, 9.87], [4.588, 1.733, 7.826]], "O": [[3.099, 3.261, 8.234], [10.056, 0.534, 9.192], [8.353, 2.801, 9.242], [4.294, 8.285, 8.136], [6.225, 4.877, 1.541], [1.07, 5.725, 1.534], [1.242, 2.973, 5.235], [5.865, 9.736, 6.75], [0.308, 0.58, 4.918], [5.422, 7.379, 2.764], [2.349, 7.896, 9.946], [9.46, 6.949, 7.027], [10.418, 7.261, 3.479], [1.558, 2.622, 0.741], [4.349, 7.91, 5.468], [3.008, 0.988, 5.389], [7.931, 4.907, 7.619], [2.513, 1.451, 2.901], [6.387, 7.121, 6.986], [9.272, 8.909, 5.24], [1.693, 5.016, 6.766], [8.308, 5.095, 10.306], [8.096, 0.721, 6.265], [3.57, 4.512, 0.688], [7.875, 6.788, 4.697], [8.235, 5.741, 2.481], [4.143, 9.35, 0.549], [5.527, 2.848, 6.272], [4.831, 2.162, 3.865], [8.332, 0.477, 0.942], [10.377, 1.396, 2.233], [9.509, 8.475, 0.46], [1.439, 5.27, 4.114], [3.423, 5.874, 8.472], [3.601, 4.18, 5.096], [6.883, 8.732, 0.706], [6.993, 0.612, 8.704], [8.202, 1.113, 3.543], [8.305, 9.064, 7.726], [1.68, 10.27, 1.071], [2.311, 10.324, 9.076], [4.868, 6.831, 10.362], [1.267, 1.268, 7.243], [6.015, 4.127, 9.375], [1.275, 4.837, 9.434], [8.4, 8.818, 2.857], [8.322, 3.086, 1.682], [6.024, 4.65, 4.291], [4.207, 9.916, 3.528], [2.605, 7.433, 3.084], [0.48, 9.154, 7.502]], "Si": [[8.993, 7.777, 3.969], [2.362, 4.663, 8.202], [8.302, 9.169, 1.247], [1.333, 6.448, 3.02], [5.06, 3.479, 4.853], [7.6, 4.181, 8.998], [0.868, 0.134, 8.301], [2.027, 4.378, 5.3], [7.301, 10.274, 7.319], [1.457, 1.348, 1.692], [5.221, 8.187, 6.768], [9.565, 8.536, 6.866], [3.727, 7.242, 9.218], [3.721, 0.963, 3.868], [1.432, 1.433, 5.637], [8.8, 1.604, 2.164], [2.635, 9.496, 0.029], [7.844, 4.627, 1.402]]}}, "run_times": ["a learned potential's quench at 7 K/ps in LAMMPS, 4 melts to a run, 4 runs (397 to 402 atoms): 3,815 to 3,900 s each on 4 vCPUs (AMD EPYC).", "a learned potential's quench of 6 small cells in LAMMPS (79 atoms): 196 s on 4 vCPUs (AMD EPYC).", "r²SCAN relaxation, 6 runs (79 to 81 atoms): 33 to 134 s each on 16 vCPUs (AMD EPYC, Intel Xeon).", "r²SCAN single point, 6 runs (79 to 81 atoms): 6 to 14 s each on 16 vCPUs (AMD EPYC, Intel Xeon).", "HSE06 single point, 6 runs (79 to 81 atoms): 11 to 35 s each on 16 vCPUs (AMD EPYC, Intel Xeon)."]}